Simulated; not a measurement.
{"formula": "BaGa2Te4", "space_group": "P4/nbm", "property": "effective masses", "method": {"name": "r²SCAN+rVV10 without spin–orbit coupling or phonons, as the bare bands' conductivity masses, averaged over each edge's carriers at 300 K", "program": "The DFT code and BoltzTraP2 26.3.1", "known_error": "In our tests against HSE06 with spin–orbit coupling, r²SCAN's mean masses were 8% off for the electrons of 12 semiconductors and 13% off for the holes of nine, which were mostly too light."}, "notes": ["A carrier's mass is the harmonic mean over directions.", "The distance to the next band is the least at one k-point, among the states within 0.1 eV of the edge.", "Spin–orbit coupling on its heavy atoms can change the masses markedly.", "The remaining notes are on the crystal's structure and ground state.", "Without spin–orbit coupling, a narrow gap in r²SCAN+rVV10 of a compound of Sb, Te, Hg or Tl can be too wide as well as too narrow.", "With spin–orbit coupling a gap in r²SCAN+rVV10 is usually too narrow, so it needn't be nearer the real one than the gap without."], "values": {"electron_mass_mₑ": 0.25, "electron_masses_by_direction_mₑ": {"in the ab plane": 0.25, "along c": 0.24}, "electron_density_of_states_mass_mₑ": 0.24, "effective_density_of_conduction_states_at_300_K_per_cm3": 3e+18, "conduction_bottom_at": "Γ", "distance_to_the_next_conduction_band_eV": 1.99, "hole_mass_mₑ": 0.74, "hole_masses_by_direction_mₑ": {"in the ab plane": 0.82, "along c": 0.62}, "hole_density_of_states_mass_mₑ": 1.8, "effective_density_of_valence_states_at_300_K_per_cm3": 5.9e+19, "valence_top_at": "Γ", "distance_to_the_next_valence_band_eV": 0.0}, "structure": {"origin_choice": 2, "cell": {"a": 8.495, "c": 6.73}, "sites": [["Ba", "2a", 0.25, 0.25, 0], ["Ga", "2c", 0.75, 0.25, 0], ["Ga", "2d", 0.75, 0.25, 0.5], ["Te", "8m", 0.0807, 0.9193, 0.2519]], "relaxed_in": "r²SCAN+rVV10", "starting_structure": "a guess, made by putting other elements into another crystal's structure, and relaxing or resizing it with learned potentials"}, "ground_state": {"method": "r²SCAN+rVV10", "program": "dft", "energy_above_hull_meV_per_atom": 0, "magnetic_order": "none"}, "run_times": {"this_property": ["r²SCAN+rVV10 single point with band energies, 6 runs (14 atoms, 54 k-points): from 11 s (bands at 20 k-points) to 37 s (bands at 320 k-points) on 16 vCPUs (AMD EPYC), summing to 2.4 min.", "BoltzTraP2, band interpolation and Boltzmann transport (14 atoms, 5 bands, 544 irreducible k-points): 9 s on 4 vCPUs (AMD EPYC).", "Together these used 38 vCPU-minutes."]}}